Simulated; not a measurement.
{"material": "Fm-3m Au(111) on R3m GeTe(11-20)", "family": "metals on semiconductors and insulators", "design": {"substrate": "GeTe", "film": "Au", "fit": 1}, "method": "One abrupt interface between two stoichiometric slabs in vacuum, at 0 K, with the film strained to the substrate. Indices are on the axes of each space group's standard setting. Each crystal was relaxed beforehand in r²SCAN+rVV10 in VASP. The learned potential PET-MAD ranked its faces and endings, and with D3 chose the arrangement, and but for magnetic metals and some other magnets set the film's thinning and inner displacements and each slab's far face, which DFT holds as they are. r²SCAN+rVV10 in our DFT code (PAW, 480 eV, dipole correction) relaxed up to 6 Å on each side of the interface, and the same atoms of each slab alone, for up to three pairs of endings. The values are those of the pair with the highest work of separation less the cost of its two cuts, which is the potential's less what the bare slabs gain in DFT. Band edges are those of the unstrained bulk crystals in HSE06, plus any spin–orbit shift, lined up by the atoms' potentials in each slab's middle, and followed to the interface along any field there. The spin–orbit shifts of GeTe are HSE06's own, on that build. They're how far the whole zone's edges move, against the mean potential, when the coupling is turned on.", "check_against_measurements": {"summary": "The barriers were compared with published measurements on 249 pairs, whatever face was measured and with a pair's two barriers related by its measured gap, and were 0.45 eV off for electrons and 0.53 for holes (root mean square), with the largest misses on wide gaps. Their differences between two substrates under one metal beat predicting none, though for electrons only narrowly without the gaps of over 5 eV, but those between two metals on one substrate didn't: they were 0.44 eV off against 0.38, though 70% of those measured at 0.2 eV or more had the right sign. The works were compared with those of 62 pairs, mostly from liquid drops on ceramics or glass and then raised by 28% (the median by which the solid metals' calculated surface energies exceed their liquids' measured surface tensions), and were 0.76 J/m² too high on average, most of all on nitrides, SiC and diamond, and their differences were worse than predicting none (1.04 against 0.54 J/m²). The dipole is unchecked. Where two metals' barriers were calculated to differ by 0.65 eV or more, the measured difference was typically a third of that, so a ranking of metals is the calculation's, and may not hold in real contacts. The 25 electron barriers that were calculated at 0.6 eV or less, with 1.5 eV or more for holes, were 0.5 eV too low on average. About a fifth of the library was added after this comparison: most of its magnets, ordered alloys and semimetals, every crystal of over 24 atoms, and those with Pr, Nd or a noble gas. Eleven electron barriers with those metals, seven of them Cr's, were then 0.77 eV off, or 0.43 without Cr on BN, which was 2.2 eV too low. Three more were stopped unfinished.", "properties": {"electron barrier": {"bar": "missed, with an error in a change of substrate of 0.63 eV, against a bar of 0.40 and 1.31 for predicting no change", "least_change_taken_as_resolved": "0.65 eV"}, "hole barrier": {"bar": "missed, with an error in a change of substrate of 0.80 eV, against a bar of 0.40 and 1.71 for predicting no change", "least_change_taken_as_resolved": "0.8 eV"}}, "failed": {"a barrier's change between two metals on one substrate": "an error of 0.44 eV, against a bar of 0.40 and 0.38 for predicting no change", "work of separation": "an error in a change of 1.04 J/m², against a bar of 0.45 and 0.54 for predicting no change"}}, "known_limit": "Against measurements of liquid metals on crystals with a gap, this method's works of separation did worse than predicting no change. They are those of ideal, clean faces, and can be many times the measured ones, above all on diamond, SiC and nitrides. Our DFT code often warns that a k-mesh, which is shifted off Γ, lacks the crystal's symmetry. For 107 bulk crystals with that warning, the HSE06 gaps were within 0.1 eV of VASP's. Its effect on the slabs is untested.", "warnings": ["Nothing tests how far the two crystals would react in time, or whether this interface could be grown. Other faces, endings or oxygen contents can give very different values."], "caution": "Some of these results are doubtful; see the notes after them.", "substrate": {"formula": "GeTe", "space_group": "R3m", "lattice_lengths_A": [4.177, 4.177, 10.751], "face": "(11-20)", "cells_in_the_ending": 1, "outer_planes_before_relaxing": "GeTe, GeTe at 2.1 Å", "on_the_relaxed_bare_face": "each element's outermost atom lies at a depth of 0.0 Å for Te and 0.2 Å for Ge", "hse06_gap_eV": 0.6, "r2scan_rvv10_gap_without_spin_orbit_coupling_eV": 0.55, "spin_orbit_coupling_included": true, "bare_ionisation_energy_eV": 4.65, "bare_electron_affinity_eV": 4.05}, "film": {"formula": "Au", "space_group": "Fm-3m", "lattice_lengths_A": [4.112, 4.112, 4.112], "face": "(111)", "cells_in_the_ending": 1, "outer_planes_before_relaxing": "Au, Au at 2.4 Å", "note": "The lattice lengths are the unstrained crystal's, and the bare levels the strained film's.", "bare_work_function_eV": 5.34}, "fit": "11 cells of Au(111) on 3 of GeTe(11-20), with [21-3] along [1-102], in 77.8 Å² and 121 atoms; the film is strained by −0.7% and −2.8% in the plane and +2.4% along its normal", "values": {"electron_barrier_eV": 0.65, "hole_barrier_eV": -0.05, "work_of_separation_J_per_m2": 1.1, "shortest_distance_across_A": 2.54, "interface_dipole_eV": 0.64}, "standard_errors": {"electron_barrier_eV": 0.2, "hole_barrier_eV": 0.2, "interface_dipole_eV": 0.2}, "definitions": {"electron_barrier_eV": "The substrate's conduction edge less the Fermi level.", "hole_barrier_eV": "The Fermi level less the substrate's valence edge.", "work_of_separation_J_per_m2": "The energy to part the interface into two relaxed slabs, with the film still strained.", "shortest_distance_across_A": "The shortest distance between an atom of the substrate and one of the film.", "interface_dipole_eV": "How far joining raises the film's levels against the substrate's, from where a common vacuum level puts them.", "standard_errors": "Rough allowances for tied endings, a field in a slab, charge in r²SCAN's bands or a semimetal's gap on the k-mesh. They aren't statistical, and leave out the method's own error."}, "search": ["the learned potential PET-MAD, with D3's dispersion, relaxed 32 placings, and has a work of separation of 1.00 J/m² for this one", "GeTe ends, before relaxing and in one cell of its face, in GeTe, GeTe at 2.1 Å"], "other_endings": [], "bonding": "shortest distance across 2.54 Å (Au–Ge, the film's atom first); contacts within 1.17 times their covalent radii and 0.7 Å of both atoms' shortest: Au–Ge 7.7 per nm² at 2.54–2.79 Å, Au–Te 6.4 per nm² at 2.76–3.19 Å", "structure": {"cell_A": [[4.6, 6.002, 0.0], [-8.358, 6.002, 0.0], [0.0, 0.0, 48.0]], "symbols": "Ge Te Ge Te Ge Te Ge Te Ge Te Ge Te Ge Te Ge Te Ge Te Ge Te Ge Te Ge Te Ge Te Ge Te Ge Te Ge Te Ge Te Ge Te Ge Te Ge Te Ge Te Ge Te Ge Te Ge Te Ge Te Ge Te Ge Te Ge Te Ge Te Ge Te Ge Te Ge Te Ge Te Au Au Au Au Au Au Au Au Au Au Au Au Au Au Au Au Au Au Au Au Au Au Au Au Au Au Au Au Au Au Au Au Au Au Au Au Au Au Au Au Au Au Au Au Au Au Au Au Au Au Au Au Au Au Au", "substrate_atoms": 66, "positions_from_the_learned_potential_A": [[-4.34, 6.07, 7.67], [0.07, 8.76, 7.4], [-1.96, 8.94, 9.28], [-6.56, 5.78, 9.47], [-4.13, 6.08, 11.74], [0.1, 8.8, 11.66], [-1.76, 8.99, 13.73], [-6.51, 5.79, 13.73], [-4.06, 5.99, 15.81], [0.11, 8.8, 15.81], [-1.76, 8.99, 17.9], [-6.51, 5.79, 17.9], [-4.06, 5.99, 19.99], [0.11, 8.8, 19.99], [-1.76, 8.99, 22.08], [-6.51, 5.79, 22.08], [-4.14, 6.05, 24.23], [0.12, 8.82, 24.12], [-1.91, 9.09, 26.26], [-6.5, 5.86, 26.34], [-4.08, 6.1, 28.55], [0.13, 8.88, 28.17], [4.3, 6.07, 7.67], [-4.25, 8.76, 7.4], [2.08, 2.94, 9.28], [2.08, 5.78, 9.47], [-0.09, 0.08, 11.74], [-4.22, 8.8, 11.66], [2.28, 2.99, 13.73], [2.13, 5.79, 13.73], [4.58, 5.99, 15.81], [-4.21, 8.8, 15.81], [2.28, 2.99, 17.9], [2.13, 5.79, 17.9], [4.58, 5.99, 19.99], [-4.21, 8.8, 19.99], [2.28, 2.99, 22.08], [2.13, 5.79, 22.08], [-0.03, 0.05, 24.25], [-4.19, 8.83, 24.15], [2.17, 3.03, 26.31], [2.16, 5.85, 26.3], [-0.19, 0.23, 28.56], [-4.16, 8.88, 28.2], [-0.02, 6.07, 7.67], [-0.21, 2.76, 7.4], [-2.24, 2.94, 9.28], [-2.24, 5.78, 9.47], [0.19, 6.08, 11.74], [-0.18, 2.79, 11.66], [-2.04, 2.99, 13.73], [-2.19, 5.79, 13.73], [0.26, 5.99, 15.81], [-0.17, 2.79, 15.81], [-2.04, 2.99, 17.9], [-2.19, 5.79, 17.9], [0.26, 5.99, 19.99], [-0.17, 2.79, 19.99], [-2.04, 2.99, 22.08], [-2.19, 5.79, 22.08], [0.22, 6.03, 24.22], [-0.15, 2.82, 24.14], [-2.18, 3.05, 26.28], [-2.17, 5.84, 26.28], [0.07, 6.15, 28.2], [-0.15, 2.97, 28.17], [-6.06, 8.38, 40.6], [-4.52, 7.83, 38.11], [-5.75, 6.74, 35.67], [-6.07, 8.35, 33.26], [-4.53, 7.85, 30.88], [0.43, 4.56, 40.6], [1.98, 4.01, 38.11], [0.75, 2.92, 35.67], [0.44, 4.54, 33.26], [1.99, 3.99, 30.83], [-1.43, 6.74, 40.6], [0.12, 6.19, 38.11], [-1.11, 5.1, 35.67], [-1.41, 6.72, 33.21], [0.15, 6.14, 30.75], [-6.98, 5.65, 40.6], [-5.43, 5.1, 38.11], [-2.06, 10.01, 35.67], [-6.97, 5.62, 33.24], [-5.43, 5.11, 30.74], [-0.48, 1.83, 40.6], [-7.29, 7.28, 38.11], [-0.17, 0.19, 35.67], [-0.48, 1.81, 33.24], [-7.26, 7.24, 30.75], [-2.34, 4.02, 40.6], [-0.8, 3.46, 38.11], [-2.03, 2.37, 35.67], [-2.33, 4.01, 33.2], [-0.81, 3.42, 30.82], [-4.2, 6.2, 40.6], [-2.66, 5.65, 38.11], [-3.89, 4.55, 35.67], [-4.18, 6.18, 33.24], [-2.61, 5.68, 30.65], [-3.29, 8.93, 40.6], [-1.75, 8.37, 38.11], [-2.98, 7.28, 35.67], [-3.27, 8.91, 33.25], [-1.71, 8.38, 30.78], [3.21, 5.11, 40.6], [-3.61, 10.56, 38.11], [-4.84, 9.47, 35.67], [3.22, 5.09, 33.25], [-3.56, 10.56, 30.73], [1.34, 7.29, 40.6], [2.89, 6.74, 38.11], [1.66, 5.65, 35.67], [1.36, 7.27, 33.23], [2.86, 6.68, 30.74], [-0.52, 9.47, 40.6], [-3.57, 2.92, 38.11], [-0.2, 7.83, 35.67], [-0.5, 9.47, 33.25], [-3.55, 2.93, 30.84]], "relaxed_positions_A": [[-4.34, 6.07, 7.67], [0.07, 8.76, 7.4], [-1.96, 8.94, 9.28], [-6.56, 5.78, 9.47], [-4.13, 6.08, 11.74], [0.1, 8.8, 11.66], [-1.76, 8.99, 13.73], [-6.51, 5.79, 13.73], [-4.06, 5.99, 15.81], [0.11, 8.8, 15.81], [-1.76, 8.99, 17.9], [-6.51, 5.79, 17.9], [-4.06, 5.99, 19.99], [0.11, 8.8, 19.99], [-1.76, 8.99, 22.08], [-6.51, 5.79, 22.08], [-4.1, 6.05, 24.17], [0.12, 8.81, 24.12], [-1.92, 9.09, 26.26], [-6.53, 5.86, 26.36], [-4.11, 6.06, 28.47], [0.1, 8.85, 28.16], [4.3, 6.07, 7.67], [-4.25, 8.76, 7.4], [2.08, 2.94, 9.28], [2.08, 5.78, 9.47], [-0.09, 0.08, 11.74], [-4.22, 8.8, 11.66], [2.28, 2.99, 13.73], [2.13, 5.79, 13.73], [4.58, 5.99, 15.81], [-4.21, 8.8, 15.81], [2.28, 2.99, 17.9], [2.13, 5.79, 17.9], [4.58, 5.99, 19.99], [-4.21, 8.8, 19.99], [2.28, 2.99, 22.08], [2.13, 5.79, 22.08], [-0.02, 0.04, 24.21], [-4.2, 8.81, 24.13], [2.16, 3.03, 26.3], [2.16, 5.84, 26.3], [-0.23, 0.2, 28.51], [-4.16, 8.83, 28.21], [-0.02, 6.07, 7.67], [-0.21, 2.76, 7.4], [-2.24, 2.94, 9.28], [-2.24, 5.78, 9.47], [0.19, 6.08, 11.74], [-0.18, 2.79, 11.66], [-2.04, 2.99, 13.73], [-2.19, 5.79, 13.73], [0.26, 5.99, 15.81], [-0.17, 2.79, 15.81], [-2.04, 2.99, 17.9], [-2.19, 5.79, 17.9], [0.26, 5.99, 19.99], [-0.17, 2.79, 19.99], [-2.04, 2.99, 22.08], [-2.19, 5.79, 22.08], [0.24, 6.04, 24.19], [-0.16, 2.81, 24.14], [-2.17, 3.05, 26.28], [-2.16, 5.84, 26.31], [0.08, 6.13, 28.19], [-0.13, 2.92, 28.16], [-6.06, 8.42, 40.54], [-4.52, 7.86, 38.05], [-5.75, 6.77, 35.61], [-6.07, 8.36, 33.23], [-4.51, 7.86, 30.84], [0.43, 4.6, 40.54], [1.98, 4.04, 38.05], [0.75, 2.95, 35.61], [0.43, 4.55, 33.23], [1.99, 3.98, 30.84], [-1.43, 6.78, 40.54], [0.12, 6.23, 38.05], [-1.11, 5.14, 35.61], [-1.41, 6.74, 33.18], [0.13, 6.13, 30.74], [-6.98, 5.69, 40.54], [-5.43, 5.14, 38.05], [-2.06, 10.05, 35.61], [-6.97, 5.64, 33.21], [-5.41, 5.12, 30.73], [-0.48, 1.87, 40.54], [-7.29, 7.32, 38.05], [-0.17, 0.23, 35.61], [-0.48, 1.81, 33.21], [-7.25, 7.23, 30.72], [-2.34, 4.05, 40.54], [-0.8, 3.5, 38.05], [-2.03, 2.41, 35.61], [-2.33, 4.02, 33.16], [-0.8, 3.39, 30.8], [-4.2, 6.23, 40.54], [-2.66, 5.68, 38.05], [-3.89, 4.59, 35.61], [-4.19, 6.19, 33.21], [-2.62, 5.68, 30.61], [-3.29, 8.96, 40.54], [-1.75, 8.41, 38.05], [-2.98, 7.32, 35.61], [-3.27, 8.93, 33.21], [-1.7, 8.37, 30.75], [3.21, 5.14, 40.54], [-3.61, 10.59, 38.05], [-4.84, 9.5, 35.61], [3.23, 5.1, 33.22], [-3.54, 10.57, 30.71], [1.34, 7.32, 40.54], [2.89, 6.77, 38.05], [1.66, 5.68, 35.61], [1.35, 7.28, 33.2], [2.85, 6.66, 30.72], [-0.52, 9.51, 40.54], [-3.57, 2.95, 38.05], [-0.2, 7.86, 35.61], [-0.5, 9.47, 33.22], [-3.54, 2.91, 30.8]], "largest_force_eV_per_A": 0.011}, "notes_on_the_results": {"warnings": ["The Fermi level has reached r²SCAN's own valence band, whose carriers hold it back, so the barriers are less sure. The edges are read just behind the relaxed atoms.", "A negative barrier's size isn't reliable, since the edges were corrected after the charge had settled, and the k-mesh misses the band's extremum. It means that there is little or no barrier, and that the other is about the gap.", "The comparison with measurements had no search of the whole zone, and took every spin–orbit shift from r²SCAN, so it doesn't test how the edges of GeTe are found here."]}, "run_times": ["structure search with the learned potential PET-MAD and D3 (121 atoms): 150 s on 16 vCPUs (AMD EPYC).", "r²SCAN+rVV10 potentials and edges of a bulk crystal in our DFT code (2 atoms): 11 s on 16 vCPUs (AMD EPYC).", "HSE06 band edges of a bulk crystal in our DFT code (2 atoms): 11 s on 16 vCPUs (AMD EPYC).", "r²SCAN+rVV10 relaxation of a slab in our DFT code, 3 runs (55 to 121 atoms): 26 to 271 s each on 16 vCPUs (AMD EPYC).", "r²SCAN+rVV10 single point of a slab in our DFT code, 3 runs (55 to 121 atoms): 84 to 675 s each on 16 vCPUs (AMD EPYC, Intel Xeon).", "HSE06 band edges of GeTe, at listed points and over the zone, in our DFT code (2 atoms): 11 s on 16 vCPUs (AMD EPYC).", "HSE06 band edges of GeTe over the zone, without and with spin–orbit coupling, each started from r²SCAN, in our DFT code (2 atoms): 110 s on 16 vCPUs (Intel Xeon)."]}